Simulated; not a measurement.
{"series": "Paramagnetic pairs with a vacancy of In in crystalline InGaZnO₄, with Ga and Zn ordered in rows, at the charge 0", "what_changes": "its partner (a small v is a vacancy)", "about": "These values are gathered from the members' own records, and the series may have further members that aren't given here. A pair of members is compared in the methods that have both. The methods disagree on it if two put it in opposite orders, each by more than any stated margin, and it's otherwise too close to tell if one is within that margin. Signs are counted likewise. A percentage is null where the mean size is within the margin. Agreement between methods doesn't show that they're right.", "quantities": [{"quantity": "the principal hyperfine coupling of ⁶⁹Ga, for the shell and along the axis where it's largest in HSE06, in MHz", "methods_and_checks": ["These are calculated by DFT in VASP, in HSE06, a dielectric-dependent PBE0, r²SCAN and PBEsol, all at HSE06's static structure, with no spin–orbit coupling. Even in the hybrids, a small isotropic part can be off by tens of per cent or more for that reason, as each record's tests on radicals show. Each cell has one k-point. For the same spin density a coupling goes as 1/S. Against measured couplings, HSE06's median error in size was 7% for nuclei other than transition-metal guests' own, which passed our check, and 39% for those, which missed it: d³ and d⁵ ions were too small, and the d⁷ and d⁸ ions of Co, Ni and Cu too large."], "members": [{"member": "N_O, S = 1", "HSE06": -2.41, "DD-PBE0": -2.4, "r²SCAN": -2.66, "PBEsol": -0.52}, {"member": "v_O, S = 1/2", "note": "on site 2 of In's 2 kinds (6 O at a mean 2.19 Å in the crystal) and site 4 of O's 4 kinds (3 In and 1 Zn at a mean 2.12 Å in the crystal)", "HSE06": -3.35, "DD-PBE0": -3.31, "r²SCAN": -7.26, "PBEsol": -9.47}], "agreement": {"margin": 1.0, "all methods": {"on_each_member's_sign": {"agree": 1, "disagree": 0, "too_close_to_tell": 1}, "on_each_pair's_order": {"agree": 0, "disagree": 0, "too_close_to_tell": 1}}, "DD-PBE0 against HSE06": {"on_each_member's_sign": {"agree": 2, "disagree": 0}, "on_each_pair's_order": {"agree": 0, "disagree": 0, "too_close_to_tell": 1}, "mean_difference": 0.025, "mean_absolute_difference_as_percent_of_the_mean_size": 0.9, "mean_absolute_difference_in_changes_between_members_as_percent_of_their_mean_size": null}, "r²SCAN against HSE06": {"on_each_member's_sign": {"agree": 2, "disagree": 0}, "on_each_pair's_order": {"agree": 0, "disagree": 0, "too_close_to_tell": 1}, "mean_difference": -2.08, "mean_absolute_difference_as_percent_of_the_mean_size": 72.2, "mean_absolute_difference_in_changes_between_members_as_percent_of_their_mean_size": null}, "PBEsol against HSE06": {"on_each_member's_sign": {"agree": 1, "disagree": 0, "too_close_to_tell": 1}, "on_each_pair's_order": {"agree": 0, "disagree": 0, "too_close_to_tell": 1}, "mean_difference": -2.12, "mean_absolute_difference_as_percent_of_the_mean_size": 139.1, "mean_absolute_difference_in_changes_between_members_as_percent_of_their_mean_size": null}}}, {"quantity": "the principal hyperfine coupling of ¹¹⁵In, for the shell and along the axis where it's largest in HSE06, in MHz", "methods_and_checks": ["These are calculated by DFT in VASP, in HSE06, a dielectric-dependent PBE0, r²SCAN and PBEsol, all at HSE06's static structure, with no spin–orbit coupling. Even in the hybrids, a small isotropic part can be off by tens of per cent or more for that reason, as each record's tests on radicals show. Each cell has one k-point. For the same spin density a coupling goes as 1/S. Against measured couplings, HSE06's median error in size was 7% for nuclei other than transition-metal guests' own, which passed our check, and 39% for those, which missed it: d³ and d⁵ ions were too small, and the d⁷ and d⁸ ions of Co, Ni and Cu too large."], "members": [{"member": "N_O, S = 1", "HSE06": 177.0, "DD-PBE0": 176.0, "r²SCAN": 199.0, "PBEsol": 247.0}, {"member": "v_O, S = 1/2", "note": "on site 2 of In's 2 kinds (6 O at a mean 2.19 Å in the crystal) and site 4 of O's 4 kinds (3 In and 1 Zn at a mean 2.12 Å in the crystal)", "HSE06": -83.9, "DD-PBE0": -82.3, "r²SCAN": -86.6, "PBEsol": -91.4}], "agreement": {"margin": 1.0, "all methods": {"on_each_member's_sign": {"agree": 2, "disagree": 0}, "on_each_pair's_order": {"agree": 1, "disagree": 0}}, "DD-PBE0 against HSE06": {"on_each_member's_sign": {"agree": 2, "disagree": 0}, "on_each_pair's_order": {"agree": 1, "disagree": 0}, "mean_difference": 0.3, "mean_absolute_difference_as_percent_of_the_mean_size": 1.0, "mean_absolute_difference_in_changes_between_members_as_percent_of_their_mean_size": 1.0}, "r²SCAN against HSE06": {"on_each_member's_sign": {"agree": 2, "disagree": 0}, "on_each_pair's_order": {"agree": 1, "disagree": 0}, "mean_difference": 9.65, "mean_absolute_difference_as_percent_of_the_mean_size": 9.5, "mean_absolute_difference_in_changes_between_members_as_percent_of_their_mean_size": 9.5}, "PBEsol against HSE06": {"on_each_member's_sign": {"agree": 2, "disagree": 0}, "on_each_pair's_order": {"agree": 1, "disagree": 0}, "mean_difference": 31.2, "mean_absolute_difference_as_percent_of_the_mean_size": 29.7, "mean_absolute_difference_in_changes_between_members_as_percent_of_their_mean_size": 29.7}}}, {"quantity": "the principal hyperfine coupling of ¹⁷O, for the shell and along the axis where it's largest in HSE06, in MHz", "methods_and_checks": ["These are calculated by DFT in VASP, in HSE06, a dielectric-dependent PBE0, r²SCAN and PBEsol, all at HSE06's static structure, with no spin–orbit coupling. Even in the hybrids, a small isotropic part can be off by tens of per cent or more for that reason, as each record's tests on radicals show. Each cell has one k-point. For the same spin density a coupling goes as 1/S. Against measured couplings, HSE06's median error in size was 7% for nuclei other than transition-metal guests' own, which passed our check, and 39% for those, which missed it: d³ and d⁵ ions were too small, and the d⁷ and d⁸ ions of Co, Ni and Cu too large."], "members": [{"member": "N_O, S = 1", "HSE06": -81.8, "DD-PBE0": -81.1, "PBEsol": -55.3}, {"member": "v_O, S = 1/2", "note": "on site 2 of In's 2 kinds (6 O at a mean 2.19 Å in the crystal) and site 4 of O's 4 kinds (3 In and 1 Zn at a mean 2.12 Å in the crystal)", "HSE06": -316.0, "DD-PBE0": -317.0, "r²SCAN": -328.0, "PBEsol": -187.0}]}, {"quantity": "the principal hyperfine coupling of ⁶⁷Zn, for the shell and along the axis where it's largest in HSE06, in MHz", "methods_and_checks": ["These are calculated by DFT in VASP, in HSE06, a dielectric-dependent PBE0, r²SCAN and PBEsol, all at HSE06's static structure, with no spin–orbit coupling. Even in the hybrids, a small isotropic part can be off by tens of per cent or more for that reason, as each record's tests on radicals show. Each cell has one k-point. For the same spin density a coupling goes as 1/S. Against measured couplings, HSE06's median error in size was 7% for nuclei other than transition-metal guests' own, which passed our check, and 39% for those, which missed it: d³ and d⁵ ions were too small, and the d⁷ and d⁸ ions of Co, Ni and Cu too large."], "members": [{"member": "N_O, S = 1", "HSE06": 29.7, "DD-PBE0": 29.8, "r²SCAN": 32.1, "PBEsol": 35.5}, {"member": "v_O, S = 1/2", "note": "on site 2 of In's 2 kinds (6 O at a mean 2.19 Å in the crystal) and site 4 of O's 4 kinds (3 In and 1 Zn at a mean 2.12 Å in the crystal)", "HSE06": -19.8, "DD-PBE0": -19.7, "r²SCAN": -32.5, "PBEsol": -33.9}], "agreement": {"margin": 1.0, "all methods": {"on_each_member's_sign": {"agree": 2, "disagree": 0}, "on_each_pair's_order": {"agree": 1, "disagree": 0}}, "DD-PBE0 against HSE06": {"on_each_member's_sign": {"agree": 2, "disagree": 0}, "on_each_pair's_order": {"agree": 1, "disagree": 0}, "mean_difference": 0.1, "mean_absolute_difference_as_percent_of_the_mean_size": 0.4, "mean_absolute_difference_in_changes_between_members_as_percent_of_their_mean_size": 0.0}, "r²SCAN against HSE06": {"on_each_member's_sign": {"agree": 2, "disagree": 0}, "on_each_pair's_order": {"agree": 1, "disagree": 0}, "mean_difference": -5.15, "mean_absolute_difference_as_percent_of_the_mean_size": 30.5, "mean_absolute_difference_in_changes_between_members_as_percent_of_their_mean_size": 30.5}, "PBEsol against HSE06": {"on_each_member's_sign": {"agree": 2, "disagree": 0}, "on_each_pair's_order": {"agree": 1, "disagree": 0}, "mean_difference": -4.15, "mean_absolute_difference_as_percent_of_the_mean_size": 40.2, "mean_absolute_difference_in_changes_between_members_as_percent_of_their_mean_size": 40.2}}}]}